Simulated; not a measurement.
{"material": "P-3m1 SbTe(0001) on Pnma MgB₄(100)", "family": "junctions of semiconductors and insulators", "design": {"substrate": "MgB4", "film": "SbTe", "fit": 1}, "method": "Our DFT code. r²SCAN+rVV10 with PAW at 480 eV and a dipole correction, on two stoichiometric slabs that meet at one interface, in vacuum. A metal's slab is about 12 Å thick, and another's about 18 to 22 Å, or less in the densest crystals. The learned potential PET-MAD, with D3, thins the strained film, relaxes each slab's far face, and searches the placings of a few stored endings. It moves a magnetic metal, and some other magnets, only as a whole, and those thin as a usual metal does. For up to three pairs of endings, DFT then relaxes up to 6 Å on each side of the interface, with the rest of the film rigid, and the same atoms of each slab alone. The values are those of the pair with the highest work of separation less the cost of its two cuts, which is the potential's less what the bare slabs gain in DFT. Band edges are the unstrained bulk crystals' in HSE06, plus spin–orbit shifts from r²SCAN in VASP where an element is as heavy as Cu (in a magnet, only with Se, Br, Te or I). They are lined up by the atoms' potentials in each slab's middle, and followed to the interface along any field there. Where a metal's carriers enter r²SCAN's own bands, they are read just behind the relaxed atoms. The crystals were relaxed once beforehand in VASP's r²SCAN+rVV10, and PET-MAD ranked their faces.", "check_against_measurements": {"summary": "The valence offsets were compared with published measurements on 103 pairs, whatever face was measured, and the conduction offsets on 40, many of them derived from measured gaps. They were 0.91 and 0.93 eV off (root mean square). Half of the valence offsets were within 0.38 eV, but 19 missed by over 1 eV, and the worst by 3.9 eV. Sorted afterwards, those with a face that is said to be made neutral by a partly filled plane, or with a warning of a field, did no better than predicting no change, and those with a gap of over 6 eV were about 1.2 eV off. The work and the dipole are unchecked. About a fifth of the library was added after this comparison: most of its magnets, ordered alloys and semimetals, every crystal of over 24 atoms, and those with Pr, Nd or a noble gas.", "properties": {"valence offset": {"bar": "missed, with a mean error in a change of 0.92 eV, against a bar of 0.35 and 1.76 for predicting no change", "least_change_taken_as_resolved": "0.95 eV"}, "conduction offset": {"bar": "missed, with a mean error in a change of 0.70 eV, against a bar of 0.35 and 1.42 for predicting no change", "least_change_taken_as_resolved": "0.95 eV"}}}, "no_result": "The band edges of bulk SbTe couldn't be calculated, so no DFT was run on the interface. The electrons did not reach self-consistency.", "run_times": ["r²SCAN+rVV10 potentials and edges of a bulk crystal in our DFT code, 2 runs (12 to 20 atoms): 4 to 6 s each on 16 vCPUs (AMD EPYC).", "HSE06 band edges of a bulk crystal in our DFT code, 2 runs (12 to 20 atoms): 6 to 38 s each on 16 vCPUs (AMD EPYC).", "a step, with no result: 763 s on 16 vCPUs (AMD EPYC).", "structure search with the learned potential PET-MAD and D3 (104 atoms): 176 s on 16 vCPUs (AMD EPYC)."]}